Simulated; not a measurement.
{"material": "R-3m PdCoO₂(01-15) on Pnma GeS(100)", "family": "metals on semiconductors and insulators", "design": {"substrate": "GeS", "film": "PdCoO2", "fit": 1}, "method": "One abrupt interface between two stoichiometric slabs in vacuum, at 0 K, with the film strained to the substrate. Indices are on the axes of each space group's standard setting. Each crystal was relaxed beforehand in r²SCAN+rVV10 in VASP. The learned potential PET-MAD ranked its faces and endings, and with D3 chose the arrangement, and but for magnetic metals and some other magnets set the film's thinning and inner displacements and each slab's far face, which DFT holds as they are. r²SCAN+rVV10 in our DFT code (PAW, 480 eV, dipole correction) relaxed up to 6 Å on each side of the interface, and the same atoms of each slab alone, for up to three pairs of endings. The values are those of the pair with the highest work of separation less the cost of its two cuts, which is the potential's less what the bare slabs gain in DFT. Band edges are those of the unstrained bulk crystals in HSE06, plus any spin–orbit shift from r²SCAN in VASP, lined up by the atoms' potentials in each slab's middle, and followed to the interface along any field there.", "check_against_measurements": {"summary": "The barriers were compared with published measurements on 249 pairs, whatever face was measured and with a pair's two barriers related by its measured gap, and were 0.45 eV off for electrons and 0.53 for holes (root mean square), with the largest misses on wide gaps. Their differences between two substrates under one metal beat predicting none, though for electrons only narrowly without the gaps of over 5 eV, but those between two metals on one substrate didn't: they were 0.44 eV off against 0.38, though 70% of those measured at 0.2 eV or more had the right sign. The works were compared with those of 62 pairs, mostly from liquid drops on ceramics or glass and then raised by 28% (the median by which the solid metals' calculated surface energies exceed their liquids' measured surface tensions), and were 0.76 J/m² too high on average, most of all on nitrides, SiC and diamond, and their differences were worse than predicting none (1.04 against 0.54 J/m²). The dipole is unchecked. Where two metals' barriers were calculated to differ by 0.65 eV or more, the measured difference was typically a third of that, so a ranking of metals is the calculation's, and may not hold in real contacts. The 25 electron barriers that were calculated at 0.6 eV or less, with 1.5 eV or more for holes, were 0.5 eV too low on average. About a fifth of the library was added after this comparison: most of its magnets, ordered alloys and semimetals, every crystal of over 24 atoms, and those with Pr, Nd or a noble gas. Eleven electron barriers with those metals, seven of them Cr's, were then 0.77 eV off, or 0.43 without Cr on BN, which was 2.2 eV too low. Three more were stopped unfinished.", "properties": {"electron barrier": {"bar": "missed, with an error in a change of substrate of 0.63 eV, against a bar of 0.40 and 1.31 for predicting no change", "least_change_taken_as_resolved": "0.65 eV"}, "hole barrier": {"bar": "missed, with an error in a change of substrate of 0.80 eV, against a bar of 0.40 and 1.71 for predicting no change", "least_change_taken_as_resolved": "0.8 eV"}}, "failed": {"a barrier's change between two metals on one substrate": "an error of 0.44 eV, against a bar of 0.40 and 0.38 for predicting no change", "work of separation": "an error in a change of 1.04 J/m², against a bar of 0.45 and 0.54 for predicting no change"}}, "known_limit": "Against measurements of liquid metals on crystals with a gap, this method's works of separation did worse than predicting no change. They are those of ideal, clean faces, and can be many times the measured ones, above all on diamond, SiC and nitrides.", "warnings": ["Nothing tests how far the two crystals would react in time, or whether this interface could be grown. Other faces, endings or oxygen contents can give very different values."], "caution": "Some of these results are doubtful; see the notes after them.", "substrate": {"formula": "GeS", "space_group": "Pnma", "lattice_lengths_A": [10.519, 3.602, 4.409], "face": "(100)", "cells_in_the_ending": 1, "outer_planes_before_relaxing": "GeS, GeS at 2.5 Å", "on_the_relaxed_bare_face": "each element's outermost atom lies at a depth of 0.0 Å for Ge and 0.3 Å for S", "hse06_gap_eV": 1.69, "r2scan_rvv10_gap_without_spin_orbit_coupling_eV": 1.3, "spin_orbit_coupling_included": true, "bare_ionisation_energy_eV": 5.16, "bare_electron_affinity_eV": 3.47}, "film": {"formula": "PdCoO2", "space_group": "R-3m", "lattice_lengths_A": [2.817, 2.817, 17.74], "face": "(01-15)", "cells_in_the_ending": 1, "outer_planes_before_relaxing": "Pd, CoO₂ at 1.0 Å, Pd at 2.0 Å, CoO₂ at 3.0 Å", "on_the_relaxed_bare_face": "each element's outermost atom lies at a depth of 0.0 Å for Pd, 0.7 Å for O and 0.9 Å for Co", "note": "The lattice lengths are the unstrained crystal's, and the bare levels the strained film's.", "bare_work_function_eV": 4.37}, "fit": "3 cells of PdCoO₂(01-15) on 4 of GeS(100), with [3-411] along [021], in 63.5 Å² and 152 atoms; the film is strained by +4.3% and +0.4% in the plane and −1.9% along its normal", "values": {"electron_barrier_eV": 0.52, "hole_barrier_eV": 1.17, "work_of_separation_J_per_m2": 1.77, "shortest_distance_across_A": 1.96, "interface_dipole_eV": 0.38}, "standard_errors": {}, "definitions": {"electron_barrier_eV": "The substrate's conduction edge less the Fermi level.", "hole_barrier_eV": "The Fermi level less the substrate's valence edge.", "work_of_separation_J_per_m2": "The energy to part the interface into two relaxed slabs, with the film still strained.", "shortest_distance_across_A": "The shortest distance between an atom of the substrate and one of the film.", "interface_dipole_eV": "How far joining raises the film's levels against the substrate's, from where a common vacuum level puts them."}, "search": ["the learned potential PET-MAD, with D3's dispersion, relaxed 32 placings of 2 pairs of endings, and has a work of separation of 1.75 J/m² for this one", "GeS ends, before relaxing and in one cell of its face, in GeS, GeS at 2.5 Å", "PdCoO₂ ends, before relaxing and in one cell of its face, in Pd, CoO₂ at 1.0 Å, Pd at 2.0 Å, CoO₂ at 3.0 Å"], "other_endings": ["in the same DFT with PdCoO₂ ending in CoO₂, Pd at 1.1 Å, CoO₂ at 2.1 Å, which ranks 0.69 J/m² behind: electron barrier 1.12 eV, hole barrier 0.57 eV, dipole +1.15 eV and work of separation 1.07 J/m², with a bare work function of 5.75 eV for PdCoO₂ and O–Ge nearest across (its joined cell's furthest atom, of Ge, moved 1.29 Å; less sure, for a rearranged joined cell and the start of a reaction or of mixing)"], "bonding": "shortest distance across 1.96 Å (O–Ge, the film's atom first); contacts within 1.17 times their covalent radii and 0.7 Å of both atoms' shortest: O–Ge 3.1 per nm² at 1.96–1.97 Å, Pd–S 3.1 per nm² at 2.22 Å, Pd–Ge 6.3 per nm² at 2.31–2.45 Å, Co–S 3.1 per nm² at 2.33–2.41 Å, Co–Ge 3.1 per nm² at 2.58–2.75 Å", "structure": {"cell_A": [[7.204, 4.409, 0.0], [-7.204, 4.409, 0.0], [0.0, 0.0, 50.4]], "symbols": "Ge S S Ge Ge S S Ge Ge S S Ge Ge S S Ge Ge S S Ge Ge S S Ge Ge S S Ge Ge S S Ge Ge S S Ge Ge S S Ge Ge S S Ge Ge S S Ge Ge S S Ge Ge S S Ge Ge S S Ge Ge S S Ge Ge S S Ge Ge S S Ge Ge S S Ge Ge S S Ge O Co O Pd O Co O Pd O Co O Pd O Co O Pd O Co O Pd O Co O Pd O Co O Pd O Co O Pd O Co O Pd O Co O Pd O Co O Pd O Co O Pd O Co O Pd O Co O Pd O Co O Pd O Co O Pd O Co O Pd O Co O Pd", "substrate_atoms": 80, "positions_from_the_learned_potential_A": [[-0.9, 7.06, 7.08], [4.5, 4.25, 7.39], [-0.9, 6.47, 9.42], [-2.7, 4.87, 9.72], [-0.9, 8.24, 12.44], [-2.7, 6.64, 12.74], [-0.9, 4.44, 14.81], [-2.7, 6.03, 15.1], [-0.9, 7.19, 17.7], [4.5, 4.38, 18.0], [-0.9, 6.58, 20.07], [-2.7, 4.99, 20.36], [-0.9, 8.24, 22.96], [-2.7, 6.64, 23.26], [-0.9, 4.44, 25.33], [-2.7, 6.03, 25.62], [-1.0, 7.4, 28.45], [4.32, 4.56, 28.75], [-0.49, 7.14, 30.75], [-2.99, 4.51, 30.7], [2.7, 2.65, 7.08], [0.9, 4.25, 7.39], [2.7, 2.06, 9.42], [-6.3, 4.87, 9.72], [2.7, 3.83, 12.44], [0.9, 2.24, 12.74], [-4.5, 4.44, 14.81], [0.9, 1.63, 15.1], [2.7, 2.78, 17.7], [0.9, 4.38, 18.0], [2.7, 2.17, 20.07], [0.9, 0.58, 20.36], [2.7, 3.83, 22.96], [0.9, 2.24, 23.26], [-4.5, 4.44, 25.33], [0.9, 1.63, 25.62], [2.63, 3.1, 27.84], [0.86, 4.39, 28.54], [2.63, 1.77, 30.97], [-6.33, 4.56, 31.04], [2.7, 7.06, 7.08], [-6.3, 4.25, 7.39], [2.7, 6.47, 9.42], [0.9, 4.87, 9.72], [-4.5, 3.83, 12.44], [0.9, 6.64, 12.74], [2.7, 4.44, 14.81], [0.9, 6.03, 15.1], [-4.5, 2.78, 17.7], [-6.3, 4.38, 18.0], [2.7, 6.58, 20.07], [0.9, 4.99, 20.36], [-4.5, 3.83, 22.96], [0.9, 6.64, 23.26], [2.7, 4.44, 25.33], [0.9, 6.03, 25.62], [-4.65, 2.86, 28.13], [-6.3, 4.5, 28.38], [-4.58, 2.86, 30.93], [0.48, 4.14, 31.66], [-0.9, 2.65, 7.08], [-2.7, 4.25, 7.39], [-0.9, 2.06, 9.42], [4.51, 4.87, 9.72], [-0.9, 3.83, 12.44], [-2.7, 2.24, 12.74], [6.3, 4.44, 14.81], [4.5, 6.03, 15.1], [-0.9, 2.78, 17.7], [-2.7, 4.38, 18.0], [-0.9, 2.17, 20.07], [4.5, 4.99, 20.36], [-0.9, 3.83, 22.96], [-2.7, 2.24, 23.26], [6.3, 4.44, 25.33], [4.5, 6.03, 25.62], [-0.79, 2.73, 28.23], [-2.7, 4.36, 28.44], [-0.53, 2.01, 30.71], [3.77, 4.55, 31.14], [3.33, 6.03, 43.32], [2.19, 4.56, 43.14], [-6.23, 4.56, 43.13], [-2.29, 1.62, 42.2], [1.91, 4.56, 41.34], [-6.52, 4.56, 41.29], [-0.54, 1.62, 41.19], [3.59, 4.56, 40.26], [-6.69, 4.56, 39.39], [-0.7, 1.62, 39.3], [5.28, 4.56, 39.2], [2.2, 6.03, 38.31], [-0.87, 1.62, 37.42], [5.11, 4.56, 37.32], [3.88, 6.04, 37.24], [0.81, 1.59, 36.33], [4.95, 4.56, 35.44], [3.7, 6.04, 35.37], [2.49, 4.56, 35.3], [6.61, 4.56, 34.27], [3.53, 6.04, 33.54], [2.31, 4.58, 33.43], [1.12, 6.01, 33.28], [-2.02, 1.75, 32.33], [-3.87, 4.56, 43.32], [-5.02, 3.09, 43.14], [0.98, 3.09, 43.13], [-2.29, 4.56, 42.2], [1.91, 7.5, 41.34], [0.69, 3.09, 41.29], [-0.54, 4.56, 41.19], [-3.62, 3.09, 40.26], [0.51, 3.09, 39.39], [-0.7, 4.56, 39.3], [-1.93, 3.09, 39.2], [-5.01, 4.56, 38.31], [-0.88, 4.56, 37.43], [-2.1, 3.1, 37.33], [-3.33, 4.57, 37.21], [0.82, 4.56, 36.37], [-2.28, 3.09, 35.46], [-3.52, 4.57, 35.33], [-4.75, 3.12, 35.2], [-0.55, 3.05, 34.45], [-3.68, 4.57, 33.46], [-4.89, 3.06, 33.29], [-6.15, 4.56, 32.98], [-1.67, 4.56, 32.6], [3.33, 3.09, 43.32], [2.19, 1.62, 43.14], [0.98, 6.03, 43.13], [4.91, 3.09, 42.2], [1.91, 1.62, 41.34], [0.69, 6.03, 41.29], [-0.54, 7.5, 41.19], [-3.62, 6.03, 40.26], [0.51, 6.03, 39.39], [-0.7, 7.5, 39.3], [-1.93, 6.03, 39.2], [2.2, 3.09, 38.31], [-0.87, 7.5, 37.42], [-2.1, 6.03, 37.32], [3.88, 3.09, 37.23], [0.81, 7.53, 36.33], [-2.26, 6.04, 35.44], [3.7, 3.08, 35.36], [2.45, 1.61, 35.19], [-0.51, 6.07, 34.43], [3.53, 3.08, 33.52], [2.34, 1.64, 33.27], [1.08, 3.12, 33.24], [-2.02, 7.37, 32.34]], "relaxed_positions_A": [[-0.9, 7.06, 7.08], [4.5, 4.25, 7.39], [-0.9, 6.47, 9.42], [-2.7, 4.87, 9.72], [-0.9, 8.24, 12.44], [-2.7, 6.64, 12.74], [-0.9, 4.44, 14.81], [-2.7, 6.03, 15.1], [-0.9, 7.19, 17.7], [4.5, 4.38, 18.0], [-0.9, 6.58, 20.07], [-2.7, 4.99, 20.36], [-0.9, 8.24, 22.96], [-2.7, 6.64, 23.26], [-0.9, 4.44, 25.33], [-2.7, 6.03, 25.62], [-0.97, 7.4, 28.39], [4.37, 4.54, 28.67], [-0.48, 7.12, 30.71], [-2.97, 4.53, 30.7], [2.7, 2.65, 7.08], [0.9, 4.25, 7.39], [2.7, 2.06, 9.42], [-6.3, 4.87, 9.72], [2.7, 3.83, 12.44], [0.9, 2.24, 12.74], [-4.5, 4.44, 14.81], [0.9, 1.63, 15.1], [2.7, 2.78, 17.7], [0.9, 4.38, 18.0], [2.7, 2.17, 20.07], [0.9, 0.58, 20.36], [2.7, 3.83, 22.96], [0.9, 2.24, 23.26], [-4.5, 4.44, 25.33], [0.9, 1.63, 25.62], [2.64, 3.1, 27.79], [0.87, 4.37, 28.53], [2.65, 1.79, 30.95], [-6.32, 4.57, 31.02], [2.7, 7.06, 7.08], [-6.3, 4.25, 7.39], [2.7, 6.47, 9.42], [0.9, 4.87, 9.72], [-4.5, 3.83, 12.44], [0.9, 6.64, 12.74], [2.7, 4.44, 14.81], [0.9, 6.03, 15.1], [-4.5, 2.78, 17.7], [-6.3, 4.38, 18.0], [2.7, 6.58, 20.07], [0.9, 4.99, 20.36], [-4.5, 3.83, 22.96], [0.9, 6.64, 23.26], [2.7, 4.44, 25.33], [0.9, 6.03, 25.62], [-4.64, 2.86, 28.22], [-6.29, 4.52, 28.32], [-4.55, 2.86, 30.92], [0.5, 4.11, 31.63], [-0.9, 2.65, 7.08], [-2.7, 4.25, 7.39], [-0.9, 2.06, 9.42], [4.51, 4.87, 9.72], [-0.9, 3.83, 12.44], [-2.7, 2.24, 12.74], [6.3, 4.44, 14.81], [4.5, 6.03, 15.1], [-0.9, 2.78, 17.7], [-2.7, 4.38, 18.0], [-0.9, 2.17, 20.07], [4.5, 4.99, 20.36], [-0.9, 3.83, 22.96], [-2.7, 2.24, 23.26], [6.3, 4.44, 25.33], [4.5, 6.03, 25.62], [-0.79, 2.7, 28.23], [-2.69, 4.34, 28.42], [-0.53, 2.03, 30.68], [3.76, 4.56, 31.08], [3.32, 6.04, 43.31], [2.18, 4.58, 43.12], [-6.24, 4.58, 43.12], [-2.3, 1.64, 42.18], [1.9, 4.58, 41.33], [-6.53, 4.58, 41.28], [-0.55, 1.64, 41.17], [3.58, 4.58, 40.25], [-6.7, 4.57, 39.38], [-0.71, 1.63, 39.29], [5.27, 4.57, 39.18], [2.19, 6.05, 38.3], [-0.88, 1.63, 37.4], [5.1, 4.57, 37.31], [3.87, 6.05, 37.23], [0.79, 1.61, 36.31], [4.94, 4.58, 35.43], [3.69, 6.05, 35.36], [2.48, 4.57, 35.28], [6.61, 4.58, 34.26], [3.53, 6.05, 33.52], [2.3, 4.6, 33.42], [1.12, 6.03, 33.3], [-2.03, 1.74, 32.29], [-3.88, 4.57, 43.31], [-5.03, 3.11, 43.12], [0.97, 3.11, 43.12], [-2.3, 4.58, 42.18], [1.9, 7.52, 41.33], [0.68, 3.11, 41.28], [-0.55, 4.58, 41.17], [-3.63, 3.11, 40.25], [0.5, 3.1, 39.38], [-0.71, 4.57, 39.29], [-1.94, 3.1, 39.18], [-5.02, 4.58, 38.3], [-0.88, 4.57, 37.41], [-2.11, 3.11, 37.31], [-3.34, 4.58, 37.2], [0.8, 4.57, 36.34], [-2.28, 3.1, 35.44], [-3.52, 4.58, 35.31], [-4.76, 3.13, 35.2], [-0.55, 3.06, 34.43], [-3.67, 4.59, 33.44], [-4.89, 3.07, 33.3], [-6.15, 4.57, 32.97], [-1.63, 4.58, 32.59], [3.32, 3.11, 43.31], [2.18, 1.64, 43.12], [0.97, 6.05, 43.12], [4.9, 3.11, 42.18], [1.9, 1.64, 41.33], [0.68, 6.05, 41.28], [-0.55, 7.51, 41.17], [-3.63, 6.05, 40.25], [0.5, 6.04, 39.38], [-0.71, 7.51, 39.29], [-1.94, 6.04, 39.18], [2.19, 3.11, 38.3], [-0.88, 7.52, 37.4], [-2.11, 6.04, 37.31], [3.87, 3.1, 37.22], [0.79, 7.55, 36.31], [-2.27, 6.05, 35.43], [3.69, 3.1, 35.35], [2.44, 1.62, 35.18], [-0.51, 6.08, 34.43], [3.53, 3.1, 33.51], [2.34, 1.65, 33.25], [1.08, 3.13, 33.25], [-2.01, 7.42, 32.29]], "largest_force_eV_per_A": 0.029}, "notes_on_the_results": {"warnings": ["The joined cell has rearranged, moving an atom of Ge in GeS by 1.2 Å, and another search could end elsewhere."]}, "run_times": ["structure search with the learned potential PET-MAD and D3 (152 atoms): 205 s on 16 vCPUs (Intel Xeon).", "r²SCAN+rVV10 potentials and edges of a bulk crystal in our DFT code (8 atoms): 6 s on 16 vCPUs (Intel Xeon).", "HSE06 band edges of a bulk crystal in our DFT code (8 atoms): 6 s on 16 vCPUs (AMD EPYC).", "r²SCAN+rVV10 relaxation of a slab in our DFT code, 5 runs (72 to 152 atoms): 60 to 695 s each on 16 vCPUs (Intel Xeon).", "r²SCAN+rVV10 single point of a slab in our DFT code, 5 runs (72 to 152 atoms): 93 to 385 s each on 16 vCPUs (Intel Xeon)."]}